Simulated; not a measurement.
{"material": "Pnma LaCrO₃(001) on F-43m SiC(110)", "family": "junctions of semiconductors and insulators", "design": {"substrate": "SiC", "film": "LaCrO3", "fit": 1}, "method": "One abrupt interface between two stoichiometric slabs in vacuum, at 0 K, with the film strained to the substrate. Indices are on the axes of each space group's standard setting. Each crystal was relaxed beforehand in r²SCAN+rVV10 in VASP. The learned potential PET-MAD ranked its faces and endings, and with D3 chose the arrangement, and but for magnetic metals and some other magnets set the film's thinning and inner displacements and each slab's far face, which DFT holds as they are. r²SCAN+rVV10 in our DFT code (PAW, 480 eV, dipole correction) relaxed up to 6 Å on each side of the interface, and the same atoms of each slab alone, for up to three pairs of endings. The values are those of the pair with the highest work of separation less the cost of its two cuts, which is the potential's less what the bare slabs gain in DFT. Band edges are those of the unstrained bulk crystals in HSE06, plus any spin–orbit shift from r²SCAN in VASP, lined up by the atoms' potentials in each slab's middle, and followed to the interface along any field there.", "check_against_measurements": {"summary": "The valence offsets were compared with published measurements on 103 pairs, whatever face was measured, and the conduction offsets on 40, many of them derived from measured gaps. They were 0.91 and 0.93 eV off (root mean square). Half of the valence offsets were within 0.38 eV, but 19 missed by over 1 eV, and the worst by 3.9 eV. Sorted afterwards, those with a face that is said to be made neutral by a partly filled plane, or with a warning of a field, did no better than predicting no change, and those with a gap of over 6 eV were about 1.2 eV off. The work and the dipole are unchecked. About a fifth of the library was added after this comparison: most of its magnets, ordered alloys and semimetals, every crystal of over 24 atoms, and those with Pr, Nd or a noble gas.", "properties": {"valence offset": {"bar": "missed, with a mean error in a change of 0.92 eV, against a bar of 0.35 and 1.76 for predicting no change", "least_change_taken_as_resolved": "0.95 eV"}, "conduction offset": {"bar": "missed, with a mean error in a change of 0.70 eV, against a bar of 0.35 and 1.42 for predicting no change", "least_change_taken_as_resolved": "0.95 eV"}}}, "known_limit": "Our DFT code often warns that a k-mesh, which is shifted off Γ, lacks the crystal's symmetry. For 107 bulk crystals with that warning, the HSE06 gaps were within 0.1 eV of VASP's. Its effect on the slabs is untested.", "warnings": ["HSE06 can miss a magnet's gap by over 1 eV. It makes those of iron(III)'s and chromium(III)'s oxides too wide, and those of manganese(II)'s compounds too narrow.", "Nothing tests how far the two crystals would react in time, or whether this interface could be grown. Other faces, endings or oxygen contents can give very different values."], "caution": "Some of these results are doubtful; see the notes after them.", "substrate": {"formula": "SiC", "space_group": "F-43m", "lattice_lengths_A": [4.35, 4.35, 4.35], "face": "(110)", "cells_in_the_ending": 1, "outer_planes_before_relaxing": "SiC, SiC at 1.5 Å", "on_the_relaxed_bare_face": "each element's outermost atom lies at a depth of 0.0 Å for C and 0.2 Å for Si", "hse06_gap_eV": 2.22, "r2scan_rvv10_gap_without_spin_orbit_coupling_eV": 1.68, "spin_orbit_coupling_included": false, "bare_ionisation_energy_eV": 6.72, "bare_electron_affinity_eV": 4.49}, "film": {"formula": "LaCrO3", "space_group": "Pnma", "lattice_lengths_A": [5.47, 7.74, 5.513], "face": "(001)", "cells_in_the_ending": 1, "outer_planes_before_relaxing": "O₂, O at 1.1 Å, La₂Cr₂ at 1.5 Å, O at 1.9 Å (the cut goes through a plane of O₄, and leaves it partly filled, with O₂)", "on_the_relaxed_bare_face": "each element's outermost atom lies at a depth of 0.0 Å for O, 0.9 Å for La and 1.1 Å for Cr", "space_group_note": "The group is that without the spins. The cell was relaxed in a magnetic order of lower symmetry.", "note": "The lattice lengths are the unstrained crystal's, and the bare levels the strained film's.", "hse06_gap_eV": 4.41, "r2scan_rvv10_gap_without_spin_orbit_coupling_eV": 2.45, "spin_orbit_coupling_included": false, "bare_ionisation_energy_eV": 6.62, "bare_electron_affinity_eV": 2.21}, "fit": "1 cell of LaCrO₃(001) on 3 of SiC(110), with [100] along [1-1-2], in 40.1 Å² and 142 atoms; the film is strained by −2.6% and −2.6% in the plane and +2.1% along its normal", "values": {"valence_offset_eV": -1.67, "conduction_offset_eV": 0.51, "work_of_separation_J_per_m2": 3.69, "shortest_distance_across_A": 1.67, "interface_dipole_eV": -1.77, "alignment": "straddling (type I), with the lower conduction edge in SiC and the higher valence edge in SiC"}, "standard_errors": {"valence_offset_eV": 0.03, "conduction_offset_eV": 0.03, "interface_dipole_eV": 0.01}, "definitions": {"valence_offset_eV": "The film's valence edge less the substrate's.", "conduction_offset_eV": "The film's conduction edge less the substrate's.", "work_of_separation_J_per_m2": "The energy to part the interface into two relaxed slabs, with the film still strained.", "shortest_distance_across_A": "The shortest distance between an atom of the substrate and one of the film.", "interface_dipole_eV": "How far joining raises the film's levels against the substrate's, from where a common vacuum level puts them.", "standard_errors": "Rough allowances for tied endings, a field in a slab, charge in r²SCAN's bands or a semimetal's gap on the k-mesh. They aren't statistical, and leave out the method's own error."}, "search": ["the learned potential PET-MAD, with D3's dispersion, relaxed 64 placings of 2 pairs of endings, and has a work of separation of 3.59 J/m² for this one", "SiC ends, before relaxing and in one cell of its face, in SiC, SiC at 1.5 Å", "LaCrO₃ ends, before relaxing and in one cell of its face, in O₂, O at 1.1 Å, La₂Cr₂ at 1.5 Å, O at 1.9 Å (the cut goes through a plane of O₄, and leaves it partly filled, with O₂)", "the potential has no spin, and was given Ga in place of Cr"], "other_endings": ["in the same DFT with LaCrO₃ ending in O₂, O at 0.9 Å, La₂Cr₂ at 1.2 Å, O at 1.6 Å (the cut goes through a plane of O₄, and leaves it partly filled, with O₂), which ranks 0.01 J/m² behind: valence offset −1.73 eV, conduction offset +0.45 eV, dipole −1.79 eV and work of separation 3.69 J/m², with a bare ionisation energy of 6.66 eV for LaCrO₃ and O–Si nearest across (its joined cell's furthest atom, of O, moved 2.19 Å; less sure, for states deep in a bare slab's gap, a rearranged joined cell and a rearranged bare slab)", "another pair of endings ties with the first, in this ranking or in the potential's alone, so its values could have come first"], "bonding": "shortest distance across 1.67 Å (O–Si, the film's atom first); contacts within 1.17 times their covalent radii and 0.7 Å of both atoms' shortest: O–Si 7.5 per nm² at 1.67–1.78 Å, Cr–C 5.0 per nm² at 2.28–2.36 Å, La–C 5.0 per nm² at 2.48–3.05 Å", "magnetism": ["bulk LaCrO₃ is antiferromagnetic, with 2.7 µB on Cr, which came lowest from 4 collinear starts in VASP's r²SCAN before it was relaxed, by 28 meV for each magnetic atom; longer and non-collinear orders weren't tried, and the real crystal's may differ", "in our DFT code's spheres, which differ from VASP's, its magnetic atoms nearest the interface have 2.3 µB on Cr, against 2.2 µB on Cr at the bare face; inside the slab they have 2.3 µB on Cr", "LaCrO₃'s cells are counted as magnetic ones, and its slab's moments needn't cancel", "LaCrO₃'s edges leave out spin–orbit coupling", "with spins started as in the bulk, the joined cell has 0.0 µB, and its parts 0.0"], "moments_of_the_structures_atoms_bohr_magnetons": [-0.0, -0.0, 0.0, 0.0, -0.0, 0.0, 0.0, -0.0, -0.0, 0.0, 0.0, -0.0, -0.0, 0.0, 0.0, -0.0, -0.0, 0.0, -0.0, 0.0, -0.0, 0.0, 0.0, -0.0, 0.0, -0.0, -0.0, -0.0, 0.0, 0.0, -0.0, 0.0, 0.0, 0.0, -0.0, 0.0, 0.0, 0.0, -0.0, 0.0, 0.0, 0.0, -0.0, 0.0, -0.0, 0.0, -0.0, 0.05, -0.0, -0.0, 0.0, -0.0, -0.0, 0.0, 0.0, -0.0, -0.0, 0.0, 0.0, -0.0, -0.0, 0.0, 0.0, -0.0, -0.0, 0.0, 0.0, -0.0, 0.0, 0.01, 0.0, -0.02, 0.03, -0.03, 0.0, -0.0, 2.19, -2.21, 0.0, 0.01, -0.01, 0.0, 0.0, -0.01, 0.0, 0.0, -2.23, 2.25, 0.0, 0.0, 0.01, 0.01, -0.01, -0.0, -0.0, 0.0, 2.26, -2.26, 0.0, -0.0, -0.0, -0.0, 0.0, 0.0, 0.0, -0.0, -2.26, 2.26, -0.0, 0.0, 0.0, 0.0, -0.0, -0.0, -0.0, 0.0, 2.26, -2.26, -0.0, -0.0, -0.0, 0.0, -0.0, 0.0, 0.0, 0.0, -2.23, 2.24, 0.0, 0.0, 0.02, 0.0, -0.0, -0.0, 0.01, -0.0, 2.28, -2.32, -0.0, 0.0, -0.02, 0.0], "structure": {"cell_A": [[3.076, 4.35, 0.0], [-6.152, 4.35, 0.0], [0.0, 0.0, 50.4]], "symbols": "Si C Si C Si C Si C Si C Si C Si C Si C Si C Si C Si C Si C Si C Si C Si C Si C Si C Si C Si C Si C Si C Si C Si C Si C Si C Si C Si C Si C Si C Si C Si C Si C Si C Si C Si C Si C O O O La Cr Cr La O O O O O O La Cr Cr La O O O O O O La Cr Cr La O O O O O O La Cr Cr La O O O O O O La Cr Cr La O O O O O O La Cr Cr La O O O O O O La Cr Cr La O O O", "substrate_atoms": 72, "positions_from_the_learned_potential_A": [[-1.54, 6.3, 6.82], [-3.08, 5.48, 6.59], [-3.08, 4.35, 8.06], [-4.62, 3.29, 8.09], [-1.54, 6.52, 9.66], [-3.08, 5.43, 9.64], [-3.08, 4.35, 11.18], [-4.62, 3.27, 11.18], [-1.54, 6.53, 12.72], [-3.08, 5.44, 12.72], [-3.08, 4.35, 14.26], [-1.54, 7.61, 14.26], [-1.54, 6.53, 15.79], [-3.08, 5.44, 15.79], [-3.08, 4.35, 17.33], [-1.54, 7.61, 17.33], [-1.54, 6.52, 18.86], [-3.08, 5.44, 18.86], [-3.08, 4.35, 20.4], [-1.54, 7.61, 20.37], [-1.52, 6.51, 21.91], [-3.08, 5.46, 21.94], [-3.09, 4.28, 23.39], [-4.59, 3.25, 23.33], [-4.62, 6.3, 6.82], [-0.0, 1.13, 6.59], [-0.0, 0.0, 8.06], [1.54, 3.29, 8.09], [-4.62, 6.52, 9.66], [-0.0, 1.08, 9.64], [-0.0, 0.0, 11.18], [1.54, 3.27, 11.18], [-4.61, 6.53, 12.72], [0.0, 1.09, 12.72], [-6.15, 4.35, 14.26], [1.54, 3.26, 14.26], [1.54, 2.18, 15.79], [0.0, 1.09, 15.79], [-6.15, 4.35, 17.33], [1.54, 3.26, 17.33], [-4.61, 6.53, 18.87], [-0.0, 1.1, 18.86], [-6.14, 4.36, 20.39], [1.54, 3.27, 20.42], [1.54, 2.19, 21.97], [-0.0, 1.12, 21.93], [-2.99, 8.61, 23.32], [1.55, 3.31, 23.56], [-1.54, 1.95, 6.82], [-0.0, 5.48, 6.59], [-0.0, 4.35, 8.06], [-1.54, 3.29, 8.09], [-1.54, 2.17, 9.66], [-0.0, 5.43, 9.64], [-0.0, 4.35, 11.18], [-1.54, 3.27, 11.18], [-1.54, 2.18, 12.72], [0.0, 5.44, 12.72], [0.0, 4.35, 14.26], [-1.54, 3.26, 14.26], [-1.54, 2.18, 15.79], [0.0, 5.44, 15.79], [0.0, 4.35, 17.33], [-1.54, 3.26, 17.33], [-1.54, 2.18, 18.88], [-0.0, 5.43, 18.86], [0.0, 4.34, 20.39], [-1.54, 3.26, 20.43], [-1.55, 2.17, 22.01], [0.01, 5.42, 21.91], [-0.07, 4.31, 23.38], [-1.57, 3.26, 23.54], [-2.77, 2.48, 43.81], [-3.65, 7.48, 43.81], [-0.11, 2.88, 43.19], [-1.67, 7.17, 42.72], [-1.75, 3.7, 42.73], [-4.66, 6.28, 42.72], [1.39, 4.99, 42.91], [-3.17, 5.0, 42.62], [0.43, 0.67, 41.62], [-2.16, 2.81, 41.13], [1.95, 2.78, 41.08], [-0.68, 4.95, 41.49], [-1.65, 7.18, 40.28], [-0.11, 2.82, 39.91], [-0.1, 6.09, 39.93], [-3.18, 8.27, 39.94], [-3.14, 5.01, 39.96], [1.43, 5.0, 39.57], [-5.22, 4.97, 38.68], [-2.63, 3.01, 38.51], [-3.67, 7.11, 38.41], [-1.05, 5.22, 38.44], [-0.1, 2.84, 37.52], [-1.61, 7.22, 37.11], [-1.65, 3.91, 37.12], [-4.73, 6.09, 37.12], [1.39, 4.95, 37.12], [-3.2, 4.98, 36.71], [0.37, 0.71, 35.82], [-2.25, 2.61, 35.79], [1.91, 2.89, 35.6], [-0.71, 4.78, 35.63], [-1.67, 7.16, 34.7], [-0.15, 2.78, 34.3], [-0.11, 6.09, 34.3], [-3.19, 8.26, 34.3], [-3.15, 5.05, 34.3], [1.44, 5.02, 33.9], [-5.21, 4.93, 33.01], [-2.59, 3.04, 32.98], [-3.67, 7.11, 32.78], [-1.05, 5.22, 32.81], [-0.1, 2.84, 31.89], [-1.61, 7.22, 31.49], [-1.65, 3.91, 31.49], [-4.73, 6.09, 31.49], [1.39, 4.95, 31.49], [-3.2, 4.98, 31.09], [0.37, 0.69, 30.24], [-2.22, 2.68, 30.04], [1.95, 2.83, 29.89], [-0.67, 4.83, 30.07], [-1.66, 7.14, 29.02], [-0.11, 2.8, 28.66], [-0.15, 6.06, 28.69], [-3.15, 8.28, 28.72], [-3.2, 5.03, 28.64], [1.4, 4.97, 28.41], [-5.26, 4.96, 27.49], [-2.57, 2.95, 27.09], [-3.68, 7.1, 26.83], [-1.18, 5.14, 27.27], [-0.03, 2.9, 26.24], [-1.56, 7.24, 25.86], [-1.49, 3.95, 25.7], [1.47, 2.13, 25.26], [1.56, 5.14, 26.11], [-3.11, 5.06, 24.96], [0.35, 0.7, 24.78], [-0.31, 5.25, 24.75]], "relaxed_positions_A": [[-1.54, 6.3, 6.82], [-3.08, 5.48, 6.59], [-3.08, 4.35, 8.06], [-4.62, 3.29, 8.09], [-1.54, 6.52, 9.66], [-3.08, 5.43, 9.64], [-3.08, 4.35, 11.18], [-4.62, 3.27, 11.18], [-1.54, 6.53, 12.72], [-3.08, 5.44, 12.72], [-3.08, 4.35, 14.26], [-1.54, 7.61, 14.26], [-1.54, 6.53, 15.79], [-3.08, 5.44, 15.79], [-3.08, 4.35, 17.33], [-1.54, 7.61, 17.33], [-1.54, 6.53, 18.86], [-3.07, 5.44, 18.87], [-3.09, 4.36, 20.41], [-1.53, 7.61, 20.38], [-1.52, 6.52, 21.92], [-3.07, 5.47, 21.96], [-3.09, 4.31, 23.4], [-4.58, 3.27, 23.34], [-4.62, 6.3, 6.82], [-0.0, 1.13, 6.59], [-0.0, 0.0, 8.06], [1.54, 3.29, 8.09], [-4.62, 6.52, 9.66], [-0.0, 1.08, 9.64], [-0.0, 0.0, 11.18], [1.54, 3.27, 11.18], [-4.61, 6.53, 12.72], [0.0, 1.09, 12.72], [-6.15, 4.35, 14.26], [1.54, 3.26, 14.26], [1.54, 2.18, 15.79], [0.0, 1.09, 15.79], [-6.15, 4.35, 17.33], [1.54, 3.26, 17.33], [-4.61, 6.53, 18.88], [-0.0, 1.1, 18.87], [-6.14, 4.36, 20.39], [1.54, 3.27, 20.43], [1.54, 2.2, 22.01], [-0.0, 1.12, 21.93], [-3.01, 8.61, 23.32], [1.56, 3.3, 23.62], [-1.54, 1.95, 6.82], [-0.0, 5.48, 6.59], [-0.0, 4.35, 8.06], [-1.54, 3.29, 8.09], [-1.54, 2.17, 9.66], [-0.0, 5.43, 9.64], [-0.0, 4.35, 11.18], [-1.54, 3.27, 11.18], [-1.54, 2.18, 12.72], [0.0, 5.44, 12.72], [0.0, 4.35, 14.26], [-1.54, 3.26, 14.26], [-1.54, 2.18, 15.79], [0.0, 5.44, 15.79], [0.0, 4.35, 17.33], [-1.54, 3.26, 17.33], [-1.54, 2.18, 18.89], [0.0, 5.44, 18.86], [0.0, 4.34, 20.39], [-1.55, 3.27, 20.45], [-1.56, 2.16, 22.01], [0.01, 5.41, 21.92], [-0.06, 4.28, 23.39], [-1.58, 3.25, 23.57], [-2.66, 2.62, 43.73], [-3.55, 7.61, 43.73], [-0.01, 3.01, 43.11], [-1.56, 7.31, 42.64], [-1.64, 3.83, 42.65], [-4.56, 6.42, 42.64], [1.49, 5.12, 42.83], [-3.07, 5.13, 42.54], [0.53, 0.81, 41.54], [-2.05, 2.94, 41.04], [2.05, 2.92, 41.0], [-0.57, 5.08, 41.41], [-1.54, 7.31, 40.2], [-0.01, 2.95, 39.82], [0.0, 6.23, 39.85], [-3.07, 8.41, 39.86], [-3.04, 5.15, 39.88], [1.53, 5.13, 39.49], [-5.11, 5.1, 38.6], [-2.53, 3.15, 38.43], [-3.57, 7.24, 38.33], [-0.95, 5.35, 38.36], [0.0, 2.98, 37.44], [-1.51, 7.35, 37.03], [-1.55, 4.05, 37.03], [-4.62, 6.22, 37.04], [1.49, 5.09, 37.04], [-3.1, 5.11, 36.63], [0.47, 0.85, 35.74], [-2.14, 2.74, 35.71], [2.01, 3.02, 35.52], [-0.6, 4.92, 35.55], [-1.56, 7.29, 34.62], [-0.05, 2.91, 34.22], [-0.01, 6.22, 34.22], [-3.09, 8.4, 34.22], [-3.05, 5.18, 34.22], [1.54, 5.15, 33.82], [-5.11, 5.07, 32.93], [-2.49, 3.17, 32.9], [-3.57, 7.24, 32.7], [-0.95, 5.35, 32.73], [0.0, 2.98, 31.81], [-1.51, 7.35, 31.41], [-1.55, 4.05, 31.41], [-4.62, 6.22, 31.41], [1.49, 5.09, 31.41], [-3.1, 5.11, 31.01], [0.49, 0.83, 30.12], [-2.12, 2.81, 30.01], [2.04, 2.99, 29.88], [-0.58, 4.99, 30.02], [-1.54, 7.32, 28.97], [-0.03, 2.94, 28.62], [-0.04, 6.21, 28.61], [-3.07, 8.39, 28.59], [-3.1, 5.15, 28.61], [1.52, 5.12, 28.35], [-5.1, 5.14, 27.32], [-2.54, 3.02, 27.07], [-3.58, 7.29, 26.98], [-1.1, 5.2, 27.29], [0.02, 3.01, 26.24], [-1.53, 7.28, 25.8], [-1.49, 4.03, 25.71], [1.5, 1.99, 25.57], [1.55, 5.19, 26.01], [-3.11, 5.08, 25.0], [0.34, 0.75, 24.74], [-0.35, 5.27, 24.73]], "largest_force_eV_per_A": 0.114}, "notes_on_the_results": {"warnings": ["Alone, the slab of SiC has states deep in its gap, as a face that isn't fully reconstructed does. Its bare levels, the dipole and the work may therefore be far from a real surface's, and so may the line-up where the crystals hardly bond.", "LaCrO₃'s bare levels, and so the dipole, are those of its partly filled plane, and may be far from a real surface's. So may the line-up, where the crystals hardly bond."]}, "run_times": ["structure search with the learned potential PET-MAD and D3 (142 atoms): 641 s on 16 vCPUs (AMD EPYC).", "r²SCAN+rVV10 potentials and edges of a bulk crystal in our DFT code, 2 runs (2 to 20 atoms): 6 to 41 s each on 16 vCPUs (Intel Xeon).", "HSE06 band edges of a bulk crystal in our DFT code, 2 runs (2 to 20 atoms): 8 to 23 s each on 16 vCPUs (AMD EPYC, Intel Xeon).", "r²SCAN+rVV10 relaxation of a slab in our DFT code, 5 runs (70 to 142 atoms): 33 to 1,915 s each on 16 vCPUs (AMD EPYC, Intel Xeon).", "r²SCAN+rVV10 single point of a slab in our DFT code, 5 runs (70 to 142 atoms): 22 to 416 s each on 16 vCPUs (AMD EPYC)."]}